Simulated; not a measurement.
{"property": "nucleation of a metal on a surface: a small cluster, flat against heaped", "metal": "Zn", "atoms": 3, "substrate": "bare wurtzite ZnO(10-10)", "series": ["Zn clusters on bare wurtzite ZnO(10-10), by the number of atoms", "Clusters of 3 atoms on bare wurtzite ZnO(10-10), by the metal", "Clusters of 3 Zn atoms, by the substrate"], "slab": "The slab was cut from the bulk crystal, with 4 bilayers, of which the lowest 2 are held. Its back is bare and relaxed. Its cell has 128 atoms.", "method": "Plane-wave PAW DFT, with a dipole correction, a 2×2 k-mesh shifted off Γ and 0.03 eV of Gaussian smearing, from which the energies are extrapolated to none. r²SCAN+rVV10 (cutoff 570 eV) chose the structures. PBEsol (510 eV) and rev-vdW-DF2 (510 eV) relaxed those again wherever they give a value, with no wider search. All are on r²SCAN+rVV10's lattice. In the DFT code each final energy had a search for lower electronic states with collinear spins, which doesn't try every magnetic order. There is no spin–orbit, zero-point or thermal term, and no vibrations were calculated. The free atom is in each method's lowest state, which needn't be the real atom's.", "search": "The learned potentials PET-MAD-S v1.6.0 and PET-OMat-S v1.0.0 (with D3) and a third one relaxed 370 random, grown and altered starts, and any that split or came within 4.3 Å of its periodic image was dropped. r²SCAN+rVV10 at 450 eV on a 1×1 k-mesh shifted off Γ began to relax 18 of their low structures, and went on with 5, of which 3 had the full settings. A potential also chose some of the relaxations' steps, but every structure here ends on DFT's own forces (at most 0.06 eV/Å, or 0.08 in the other relaxed methods).", "definitions": "A cluster is heaped if an atom sits on top of others, or stands over 1.2 Å above one and clearly further from the slab, so an upright one counts. Any other is called flat, and can be tilted, puckered or even three-dimensional. Either may be a saddle. One under which a bond of the slab has parted counts apart, as reacted. Reactions, alloying and defects weren't searched for. But for their difference, the energies are of the lower of flat and heaped, and a positive binding is a gain.", "known_errors": "This method missed our own marks against measurements. In r²SCAN+rVV10, dimers' binding on metals had a median error of 47% (0.09 eV; always guessing the measured median gives 34%), too strong in 6 of 14, with the right sign in 10 of 11 changes over 0.1 eV. Lone atoms' binding, nearly all on metals, had a median error of 26% (0.53 eV; always guessing the measured median gives 15%), too strong in 21 of 26, with the right sign in 48 of 62 changes over 0.1 eV. Whether the flat cluster of six is the lower gave the observed wetting in 50 of 59 pairs, and wrongly said 'wets' in 9 and 'does not wet' in 0, while guessing that metals alone are wetted gets 50. No nitride, silica or passivated face was among these. A search of twice the effort from another seed, on 25 random pairs of this sort, ended over 0.1 eV lower for 8 of 129 structures and as much higher for 1 (by at most 1.2 eV, or 11% of that one's binding against free atoms). It found 6 forms that the first hadn't, and missed 3. With a denser mesh (and a metal one layer thicker) or a wider sheet, the binding per atom of 12 clusters of four against free atoms moved by at most 0.09 eV (2%). Heaped less flat moved by at most 0.11 eV (10% of its mean size), but for one case whose new search missed the lowest heap, by 2.0 eV.", "note": "Its flat form's atoms differ in height by 1.1 Å, so that form isn't a level layer.", "energies_eV": {"heaped less flat, for the whole cluster (positive if flat is lower)": {"r²SCAN+rVV10": 0.19, "PBEsol": 0.1}, "binding per atom, against lone adatoms": {"r²SCAN+rVV10": -0.05, "PBEsol": -0.02, "rev-vdW-DF2": -0.07}, "binding of the last atom, against a lone adatom": {"r²SCAN+rVV10": -0.02, "PBEsol": 0.05}, "energy per atom over the bulk metal": {"r²SCAN+rVV10": 0.65, "PBEsol": 0.69, "rev-vdW-DF2": 0.39}, "binding per atom, against free atoms": {"r²SCAN+rVV10": 1.04, "PBEsol": 0.89, "rev-vdW-DF2": 0.72}}, "agreement_on_the_sign": {"heaped less flat, for the whole cluster (positive if flat is lower)": "all 2 methods agree", "binding per atom, against lone adatoms": "too close to tell, as a value is within 0.04 eV of zero"}, "changes_of_form": ["In rev-vdW-DF2 the flat cluster became heaped."], "structures_in_r²SCAN+rVV10": {"surface_cell_ang": [[12.9, 0.0], [0.0, 10.39]], "flat": {"shape": "planar", "raised_atoms": 0, "distances_between_neighbours_ang": [2.5, 2.87], "each_atom's_nearest_in_the_slab_ang": ["O 1.94", "Zn 2.85, O 2.90", "O 2.10"], "heights_over_the_clean_slab's_highest_atom_but_H_ang": [1.47, 2.62, 1.7], "largest_move_of_a_slab_atom_but_H_ang": 0.71, "bader_charge_e": 0.77, "atoms'_Hirshfeld_moments_muB": [0.0, 0.0, 0.0], "moment_of_the_cell_muB": 0.0, "highest_filled_and_lowest_empty_level_on_the_mesh_from_the_vacuum_eV": [-4.83, -3.82], "binding_within_the_cluster_lifted_off_and_frozen_eV": 0.13, "binding_of_that_frozen_cluster_to_the_slab_eV": 2.99, "distance_to_its_periodic_image_ang": 5.4, "atoms_from_its_middle_ang": ["Zn 0.00 -2.53 -0.46", "Zn 0.00 0.10 0.69", "Zn 0.00 2.43 -0.23"], "nearest_slab_atoms_ang": ["O 0.00 -3.95 -1.78", "O 0.00 1.25 -1.97", "Zn 0.00 4.45 -1.61", "Zn 0.00 -0.63 -2.06", "Zn 1.61 -3.36 -2.81", "Zn -1.61 -3.36 -2.81", "Zn 1.62 1.96 -2.82", "Zn -1.63 1.96 -2.82", "O 1.59 -1.37 -2.92", "O -1.60 -1.37 -2.92"]}, "heaped": {"shape": "planar", "raised_atoms": 1, "distances_between_neighbours_ang": [2.51, 2.51, 3.28], "each_atom's_nearest_in_the_slab_ang": ["O 3.82", "O 2.00", "O 2.01"], "heights_over_the_clean_slab's_highest_atom_but_H_ang": [3.41, 1.56, 1.56], "largest_move_of_a_slab_atom_but_H_ang": 0.46, "bader_charge_e": 0.64, "atoms'_Hirshfeld_moments_muB": [0.0, 0.0, 0.0], "moment_of_the_cell_muB": 0.0, "highest_filled_and_lowest_empty_level_on_the_mesh_from_the_vacuum_eV": [-4.93, -3.74], "binding_within_the_cluster_lifted_off_and_frozen_eV": 0.27, "binding_of_that_frozen_cluster_to_the_slab_eV": 2.65, "distance_to_its_periodic_image_ang": 9.6, "atoms_from_its_middle_ang": ["Zn 0.00 -0.29 1.23", "Zn -1.64 0.15 -0.62", "Zn 1.64 0.14 -0.61"], "nearest_slab_atoms_ang": ["O -1.60 -1.18 -2.12", "O 1.60 -1.18 -2.12", "Zn -1.59 2.15 -2.08", "Zn 1.59 2.15 -2.07", "Zn -3.26 -0.50 -3.06", "Zn 3.26 -0.50 -3.06", "Zn 0.00 -0.47 -3.09", "O -3.19 1.45 -3.13", "O 3.19 1.45 -3.13", "O 0.00 1.46 -3.11"]}}, "lone_adatom": {"binding_against_the_free_atom_eV": {"r²SCAN+rVV10": 1.09, "PBEsol": 0.91, "rev-vdW-DF2": 0.79}, "in_r²SCAN+rVV10": {"each_atom's_nearest_in_the_slab_ang": ["O 2.00"], "heights_over_the_clean_slab's_highest_atom_but_H_ang": [1.49], "largest_move_of_a_slab_atom_but_H_ang": 0.47, "bader_charge_e": 0.32, "atoms'_Hirshfeld_moments_muB": [0.0], "moment_of_the_cell_muB": 0.0, "highest_filled_and_lowest_empty_level_on_the_mesh_from_the_vacuum_eV": [-5.59, -4.01]}}, "free_atom's_unpaired_electrons": {"r²SCAN+rVV10": 0.0, "PBEsol": 0.0, "rev-vdW-DF2": 0.0, "HSE06+D3(BJ)": 0.0}, "bulk_metal_cohesive_energy_eV": {"r²SCAN+rVV10": 1.69, "PBEsol": 1.58, "rev-vdW-DF2": 1.1}, "clean_slab_in_r²SCAN+rVV10": {"band_edges_from_the_vacuum_on_a_2x2_mesh_through_Gamma_eV": [-5.91, -4.65]}, "other_runs": "Those of the lone adatom, the clean slab and the other references are in this pair's record of two atoms, and each smaller cluster's in its own.", "run_times": ["relaxations with a learned potential, and not DFT, 4 runs (131 atoms): 1 to 15 s each on one shared H100.", "search for a cluster's structures on the learned potential PET-MAD-S v1.6.0 (131 atoms): 687 s on 8 vCPUs (AMD EPYC).", "search for a cluster's structures on the learned potential PET-OMat-S v1.0.0 (131 atoms): 425 s on 8 vCPUs (AMD EPYC).", "r²SCAN+rVV10 points of a first look at a cluster, in the DFT code, 9 runs (131 atoms): 11 to 17 s each on one H100.", "r²SCAN+rVV10 points of a first look at a cluster (first steps chosen on PET-MAD-S v1.6.0, corrected to them), in the DFT code, 4 runs (131 atoms): 20 to 23 s each on one H100.", "r²SCAN+rVV10 points of a first look at a cluster (first steps chosen on PET-OMat-S v1.0.0, corrected to them), in the DFT code, 5 runs (131 atoms): 18 to 27 s each on one H100.", "r²SCAN+rVV10 points that relax a cluster (first steps chosen on PET-OMat-S v1.0.0, corrected to them), in the DFT code, 2 runs (131 atoms): 13 to 14 s each on one H100.", "r²SCAN+rVV10 points that relax a cluster, in the DFT code (131 atoms): 12 s on one H100.", "r²SCAN+rVV10 points that relax a cluster (first steps chosen on PET-MAD-S v1.6.0, corrected to them), in the DFT code (131 atoms): 24 s on one H100.", "r²SCAN+rVV10 points that relax a cluster, with the search for lower states (first steps chosen on PET-OMat-S v1.0.0, corrected to them), in the DFT code, 2 runs (131 atoms): 28 to 34 s each on one H100.", "r²SCAN+rVV10 points that relax a cluster, with the search for lower states, in the DFT code (131 atoms): 22 s on one H100.", "PBEsol points that relax a cluster, with the search for lower states (first steps chosen on PET-OMat-S v1.0.0, corrected to them), in the DFT code, 2 runs (131 atoms): 22 s each on one H100.", "rev-vdW-DF2 points that relax a cluster, with the search for lower states (first steps chosen on PET-OMat-S v1.0.0, corrected to them), in the DFT code, 2 runs (131 atoms): 23 to 27 s each on one H100.", "r²SCAN+rVV10 single points of a cluster lifted off its slab, with the search for lower states, in the DFT code, 2 runs (3 atoms): 9 to 14 s each on one H100."]}